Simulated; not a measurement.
{"series": "Reactions with HCHO in the gas: [3+2] addition, by its H–HCO, at a precursor's O", "what_changes": "the precursor, which may be a fragment of one or the product of its earlier exchanges, and may never have been made", "about": "These values are gathered from the members' own records, and the series may have further members that aren't given here. A pair of members is compared in the methods that have both. The methods disagree on it if two put it in opposite orders, each by more than any stated margin, and it's otherwise too close to tell if one is within that margin. Signs are counted likewise. A percentage is null where the mean size is within the margin. Agreement between methods doesn't show that they're right.", "quantities": [{"quantity": "the reaction's enthalpy at 298 K, in kJ/mol", "methods_and_checks": ["Single points in def2-TZVPD in PySCF, on ωB97X-D3(BJ) structures (or in a few cases ωB97X-V's) that the learned potential OrbMol-v2 proposed, with harmonic thermal terms. Each is one reaction of free molecules in the gas, which was listed by rule, and the pair may react faster in another way. Against measurements on small molecules, ωB97M-V missed three of our five marks. Its reaction enthalpies are off by 7 kJ/mol on average (8%) in 27 cases with no transition metal, which passed, and by 20 (24%) in 14 with one, which missed. Its 16 rates of abstraction are off threefold on average, which passed. Its 12 other rates are off twentyfold, and their changes between like cases by 106%, which missed. The worst are its only two of transition metals: Ti(NMe2)4 with NH3 is ten million times too slow, for no known reason, and Fe(CO)4 with H2, which changes spin, 20,000 times too fast. Its 20 activation energies are off by 7 kJ/mol (42%), which missed. In that order CCSD(T), which lacks that Ti case, is off by 6%, 16%, elevenfold, eightfold and 21%. Four more cases have no calculated rate. Nearly all the rates are of silanes and germanes, and none is of Mo, W, Ru, Rh or Ir, nor of an exchange between centres, a silylation, an addition to an oxo or a transfer of O."], "members": [{"member": "CrO2Cl2 + HCHO → Cr(HCOO)(OH)Cl2 (Cr(HCOO)(OH)Cl2 as a triplet)", "note": "Its own record has doubts.", "ωB97M-V": -310.7, "PW6B95-D3(BJ)": -295.2, "PBE0-D3(BJ)": -296.5, "r²SCAN-D4": -215.9}, {"member": "MoO2(acac)2 + HCHO → Mo(HCOO)(acac)2(OH) (acac is acetylacetonate, C5H7O2) (Mo(HCOO)(acac)2(OH) as a triplet)", "note": "Its own record has doubts.", "ωB97M-V": -124.2, "PW6B95-D3(BJ)": -102.0, "PBE0-D3(BJ)": -116.7, "r²SCAN-D4": -81.2}, {"member": "MoO2Br2 + HCHO → Mo(HCOO)(OH)Br2 (Mo(HCOO)(OH)Br2 as a triplet)", "note": "Its own record has doubts.", "ωB97M-V": -71.5, "PW6B95-D3(BJ)": -52.1, "PBE0-D3(BJ)": -58.4, "r²SCAN-D4": -20.2}, {"member": "MoO2Cl2 + HCHO → Mo(HCOO)(OH)Cl2 (Mo(HCOO)(OH)Cl2 as a triplet)", "note": "Its own record has doubts.", "ωB97M-V": -68.9, "PW6B95-D3(BJ)": -49.8, "PBE0-D3(BJ)": -55.9, "r²SCAN-D4": -17.2}, {"member": "MoO2F2 + HCHO → Mo(HCOO)(OH)F2 (Mo(HCOO)(OH)F2 as a triplet)", "note": "Its own record has doubts.", "ωB97M-V": -45.9, "PW6B95-D3(BJ)": -28.3, "PBE0-D3(BJ)": -32.1, "r²SCAN-D4": 9.5}, {"member": "MoO2I2 + HCHO → Mo(HCOO)(OH)I2 (Mo(HCOO)(OH)I2 as a triplet)", "note": "Its own record has doubts.", "ωB97M-V": -74.3, "PW6B95-D3(BJ)": -54.9, "PBE0-D3(BJ)": -61.4, "r²SCAN-D4": -24.4}, {"member": "OsO4 + HCHO → OsO2(HCOO)(OH)", "note": "Its own record has doubts.", "ωB97M-V": -194.3, "PW6B95-D3(BJ)": -157.7, "PBE0-D3(BJ)": -154.2, "r²SCAN-D4": -99.3}, {"member": "RuO4 + HCHO → RuO2(HCOO)(OH)", "note": "Its own record has doubts.", "ωB97M-V": -325.0, "PW6B95-D3(BJ)": -282.8, "PBE0-D3(BJ)": -276.3, "r²SCAN-D4": -203.9}, {"member": "WO2Cl2 + HCHO → W(HCOO)(OH)Cl2 (W(HCOO)(OH)Cl2 as a triplet)", "note": "Its own record has doubts.", "ωB97M-V": 18.3, "PW6B95-D3(BJ)": 37.3, "PBE0-D3(BJ)": 26.7, "r²SCAN-D4": 55.2}], "agreement": {"margin": 4.0, "all methods": {"on_each_member's_sign": {"agree": 8, "disagree": 1}, "on_each_pair's_order": {"agree": 33, "disagree": 1, "too_close_to_tell": 2}}, "PW6B95-D3(BJ) against ωB97M-V": {"on_each_member's_sign": {"agree": 9, "disagree": 0}, "on_each_pair's_order": {"agree": 33, "disagree": 1, "too_close_to_tell": 2}, "mean_difference": 23.4, "mean_absolute_difference_as_percent_of_the_mean_size": 17.1, "mean_absolute_difference_in_changes_between_members_as_percent_of_their_mean_size": 6.9}, "PBE0-D3(BJ) against ωB97M-V": {"on_each_member's_sign": {"agree": 9, "disagree": 0}, "on_each_pair's_order": {"agree": 33, "disagree": 1, "too_close_to_tell": 2}, "mean_difference": 19.1, "mean_absolute_difference_as_percent_of_the_mean_size": 13.9, "mean_absolute_difference_in_changes_between_members_as_percent_of_their_mean_size": 10.7}, "r²SCAN-D4 against ωB97M-V": {"on_each_member's_sign": {"agree": 8, "disagree": 1}, "on_each_pair's_order": {"agree": 33, "disagree": 1, "too_close_to_tell": 2}, "mean_difference": 66.6, "mean_absolute_difference_as_percent_of_the_mean_size": 48.6, "mean_absolute_difference_in_changes_between_members_as_percent_of_their_mean_size": 23.7}}}, {"quantity": "the enthalpy of the fastest path's highest saddle over the free reactants at 298 K, in kJ/mol", "methods_and_checks": ["Single points in def2-TZVPD in PySCF, on ωB97X-D3(BJ) structures (or in a few cases ωB97X-V's) that the learned potential OrbMol-v2 proposed, with harmonic thermal terms. Each is one reaction of free molecules in the gas, which was listed by rule, and the pair may react faster in another way. Against measurements on small molecules, ωB97M-V missed three of our five marks. Its reaction enthalpies are off by 7 kJ/mol on average (8%) in 27 cases with no transition metal, which passed, and by 20 (24%) in 14 with one, which missed. Its 16 rates of abstraction are off threefold on average, which passed. Its 12 other rates are off twentyfold, and their changes between like cases by 106%, which missed. The worst are its only two of transition metals: Ti(NMe2)4 with NH3 is ten million times too slow, for no known reason, and Fe(CO)4 with H2, which changes spin, 20,000 times too fast. Its 20 activation energies are off by 7 kJ/mol (42%), which missed. In that order CCSD(T), which lacks that Ti case, is off by 6%, 16%, elevenfold, eightfold and 21%. Four more cases have no calculated rate. Nearly all the rates are of silanes and germanes, and none is of Mo, W, Ru, Rh or Ir, nor of an exchange between centres, a silylation, an addition to an oxo or a transfer of O."], "members": [{"member": "MoO2Br2 + HCHO → Mo(HCOO)(OH)Br2 (Mo(HCOO)(OH)Br2 as a triplet)", "note": "Its own record has doubts.", "ωB97M-V": 207.4, "PW6B95-D3(BJ)": 189.0, "PBE0-D3(BJ)": 179.8, "r²SCAN-D4": 169.2}, {"member": "MoO2Cl2 + HCHO → Mo(HCOO)(OH)Cl2 (Mo(HCOO)(OH)Cl2 as a triplet)", "note": "Its own record has doubts.", "ωB97M-V": 202.4, "PW6B95-D3(BJ)": 185.7, "PBE0-D3(BJ)": 176.2, "r²SCAN-D4": 165.8}, {"member": "MoO2F2 + HCHO → Mo(HCOO)(OH)F2 (Mo(HCOO)(OH)F2 as a triplet)", "note": "Its own record has doubts.", "ωB97M-V": 184.5, "PW6B95-D3(BJ)": 170.8, "PBE0-D3(BJ)": 161.2, "r²SCAN-D4": 151.2}, {"member": "OsO4 + HCHO → OsO2(HCOO)(OH)", "note": "Its own record has doubts.", "ωB97M-V": 105.2, "PW6B95-D3(BJ)": 90.5, "PBE0-D3(BJ)": 78.9, "r²SCAN-D4": 64.9}, {"member": "RuO4 + HCHO → RuO2(HCOO)(OH)", "note": "Its own record has doubts.", "ωB97M-V": 50.3, "PW6B95-D3(BJ)": 35.8, "PBE0-D3(BJ)": 27.3, "r²SCAN-D4": 11.6}], "agreement": {"margin": 4.0, "all methods": {"on_each_member's_sign": {"agree": 5, "disagree": 0}, "on_each_pair's_order": {"agree": 9, "disagree": 0, "too_close_to_tell": 1}}, "PW6B95-D3(BJ) against ωB97M-V": {"on_each_member's_sign": {"agree": 5, "disagree": 0}, "on_each_pair's_order": {"agree": 9, "disagree": 0, "too_close_to_tell": 1}, "mean_difference": -15.6, "mean_absolute_difference_as_percent_of_the_mean_size": 10.4, "mean_absolute_difference_in_changes_between_members_as_percent_of_their_mean_size": 2.8}, "PBE0-D3(BJ) against ωB97M-V": {"on_each_member's_sign": {"agree": 5, "disagree": 0}, "on_each_pair's_order": {"agree": 9, "disagree": 0, "too_close_to_tell": 1}, "mean_difference": -25.3, "mean_absolute_difference_as_percent_of_the_mean_size": 16.9, "mean_absolute_difference_in_changes_between_members_as_percent_of_their_mean_size": 3.0}, "r²SCAN-D4 against ωB97M-V": {"on_each_member's_sign": {"agree": 5, "disagree": 0}, "on_each_pair's_order": {"agree": 9, "disagree": 0, "too_close_to_tell": 1}, "mean_difference": -37.4, "mean_absolute_difference_as_percent_of_the_mean_size": 25.0, "mean_absolute_difference_in_changes_between_members_as_percent_of_their_mean_size": 3.9}}}]}